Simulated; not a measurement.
{"formula": "SrAl2(SeO3)4", "space_group": "P-1", "property": "relaxed structure and formation energy", "method": {"name": "r²SCAN", "program": "dft", "known_error": "On oxides and halides in our tests, it missed measured formation enthalpies by 0.07 eV per atom and volumes by 1% on average. Its competing phases and elements may have used any of our builds. Put on one zero, their energies agreed within 0.13 meV per atom in nine of ten, but about one magnetic run in fifty ended in another state."}, "notes": ["A learned potential took the relaxation's first steps, and DFT finished it. No distortion of lower symmetry was looked for, except any that an order of spins or orbitals brings, so the crystal may be unstable against one.", "The hull is built from a list of measured and predicted phases of these elements, in the same method. Most of those were relaxed by a learned potential and then loosely by DFT, which in a few left the potential's cell as it was.", "A label such as Al1 counts that element's sites, in the structure's order.", "The formation energy is relative to fcc Sr (ferromagnetic in r²SCAN, unlike the real metal; the moments lower that metal by about 8 meV per Sr atom), fcc Al, trigonal Se and O₂ molecules.", "Our list of phases has no other structure of this formula, so none was compared.", "The gap in r²SCAN is typically 20 to 30% too narrow, by our tests."], "values": {"formation_energy_eV_per_atom": -1.812, "energy_above_hull_meV_per_atom": 0, "cohesive_energy_eV_per_atom": 4.61, "band_gap_eV": 4.65, "gap_is_direct": false, "least_direct_gap_eV": 4.7, "density_g_per_cm3": 4.28, "volume_Å3_per_atom": 13.28, "magnetic_order": "none", "dimensions_of_bonding": 3, "is_polar": false, "nearest_neighbours_Å": {"Se–O": 1.69, "Al–O": 1.87, "Sr–O": 2.56}, "neighbours": {"Sr": "8 O at 2.56 to 2.79 Å [1 more O at 3.24 Å]", "Al1 and Al2": "6 O at 1.88 to 1.92 Å [AlO₆ octahedron, angles 85 to 95°]", "Al3": "6 O at 1.87 to 1.97 Å [AlO₆ octahedron, angles 81 to 98°]", "Se1, Se2, Se3 and Se4": "3 O at 1.69 to 1.73 Å [SeO₃ trigonal pyramid]", "O1, O2, O7 and O10": "1 Se at 1.69 to 1.70 Å and 1 Al at 1.87 to 1.91 Å (Se–O–Al 126 to 145°)", "O3, O4, O5, O6, O8, O9, O11 and O12": "1 Se at 1.70 to 1.73 Å, 1 Al at 1.88 to 1.97 Å (Se–O–Al 117 to 134°) and 1 Sr at 2.56 to 2.79 Å"}, "shortest_distances_of_other_pairs_Å": {"Sr–Al": 3.69}, "lowest_mixture_of_other_formulas": [{"formula": "Sr3Al2(SeO3)6", "space_group": "R-3c", "share_of_atoms": 0.509, "formation_energy_eV_per_atom": -1.909, "structure_is_by_analogy": true}, {"formula": "Al2(SeO3)3", "space_group": "P6_3/m", "share_of_atoms": 0.491, "formation_energy_eV_per_atom": -1.692, "structure_is_by_analogy": true}], "energy_above_that_mixture_meV_per_atom": -9}, "structure": {"cell": {"a": 5.09, "b": 6.76, "c": 14.757, "alpha": 86.27, "beta": 89.43, "gamma": 84.67}, "sites": [["Sr", "2i", 0.0736, 0.0087, 0.2511], ["Al", "1a", 0, 0, 0], ["Al", "1b", 0, 0, 0.5], ["Al", "2i", 0.4661, 0.4981, 0.2489], ["Se", "2i", 0.0304, 0.5566, 0.6219], ["Se", "2i", 0.0368, 0.4441, 0.8798], ["Se", "2i", 0.4627, 0.2024, 0.5828], ["Se", "2i", 0.4863, 0.2005, 0.0809], ["O", "2i", 0.0036, 0.2738, 0.9668], ["O", "2i", 0.0639, 0.7227, 0.5331], ["O", "2i", 0.134, 0.6468, 0.2068], ["O", "2i", 0.2037, 0.0622, 0.6003], ["O", "2i", 0.2044, 0.6474, 0.7076], ["O", "2i", 0.2139, 0.9281, 0.897], ["O", "2i", 0.2863, 0.3812, 0.3471], ["O", "2i", 0.2872, 0.9828, 0.4192], ["O", "2i", 0.293, 0.008, 0.078], ["O", "2i", 0.359, 0.3923, 0.8517], ["O", "2i", 0.4021, 0.2612, 0.1894], ["O", "2i", 0.4997, 0.7415, 0.3072]], "relaxed_in": "r²SCAN", "before_relaxation": {"source": "a guess, made by putting other elements into another crystal's structure, and relaxing or resizing it with learned potentials", "space_group": "P-1", "cell": {"a": 5.084, "b": 6.799, "c": 14.694, "alpha": 86.45, "beta": 89.33, "gamma": 84.58}, "sites": [["Sr", "2i", 0.0783, 0.0063, 0.2511], ["Al", "1a", 0, 0, 0], ["Al", "1b", 0, 0, 0.5], ["Al", "2i", 0.4646, 0.4973, 0.2492], ["Se", "2i", 0.0328, 0.5583, 0.622], ["Se", "2i", 0.0382, 0.4429, 0.8797], ["Se", "2i", 0.4587, 0.2016, 0.5812], ["Se", "2i", 0.4874, 0.1986, 0.0799], ["O", "2i", 0.0058, 0.2719, 0.9664], ["O", "2i", 0.0671, 0.7238, 0.5331], ["O", "2i", 0.1321, 0.6461, 0.2078], ["O", "2i", 0.1961, 0.0662, 0.6016], ["O", "2i", 0.2056, 0.6481, 0.7086], ["O", "2i", 0.2111, 0.9264, 0.8965], ["O", "2i", 0.2849, 0.3795, 0.3472], ["O", "2i", 0.2945, 0.9856, 0.4215], ["O", "2i", 0.2963, 0.0054, 0.0773], ["O", "2i", 0.3615, 0.3922, 0.8515], ["O", "2i", 0.3984, 0.2626, 0.1883], ["O", "2i", 0.4964, 0.7388, 0.309]]}}, "notes_on_the_results": {"notes": ["Through its 8 O, Sr shares edges with 3 Al and 2 Se, and corners with 2 Al and 4 Se. Through their 6 O, Al1 and Al2 each share edges with 2 Sr, and corners with 6 Se. Through its 6 O, Al3 shares an edge with 1 Sr, and corners with 2 Sr and 6 Se. Through their 3 O, Se1 and Se2 each share corners with 1 Sr and 3 Al. Through their 3 O, Se3 and Se4 each share an edge with 1 Sr, and corners with 1 Sr and 3 Al.", "The relaxed crystal is itself among the listed phases, one built by analogy with a form of SrGa₂Se₄O₁₂.", "No moments survive from a start with parallel spins.", "The band gap is indirect, from the zone-boundary point k = (0, 0.5, 0) to a point near k = (0.22, −0.28, 0.24). The least direct gap lies at a point near k = (−0.21, 0.4, 0.46). Here k is in the reciprocal axes of the conventional cell."]}, "run_times": {"relaxation_and_ground_state": ["The learned potential PET-MAD, first guess at the structure, which DFT may not use (38 atoms): 16 s on 4 vCPUs (Intel Xeon).", "r²SCAN single point, 2 runs (38 atoms): 15 s (24 k-points, spin-polarised) and 26 s (80 k-points) on 16 vCPUs (AMD EPYC).", "r²SCAN relaxation (38 atoms, 24 k-points, 6 steps): 28 s on 16 vCPUs (AMD EPYC).", "r²SCAN single point with band energies, 3 runs (38 atoms, 24 k-points): from 20 s (bands at 30 k-points) to 32 s (bands at 84 k-points) on 16 vCPUs (AMD EPYC), summing to 77 s.", "Together these used 40 vCPU-minutes."]}}